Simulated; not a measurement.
{"series": "Reactions of HfH3F in the gas: exchange at Hf–F", "what_changes": "the other molecule", "about": "These values are gathered from the members' own records, and the series may have further members that aren't given here. A pair of members is compared in the methods that have both. The methods disagree on it if two put it in opposite orders, each by more than any stated margin, and it's otherwise too close to tell if one is within that margin. Signs are counted likewise. A percentage is null where the mean size is within the margin. Agreement between methods doesn't show that they're right.", "quantities": [{"quantity": "the reaction's enthalpy at 298 K, in kJ/mol", "methods_and_checks": ["Single points in def2-TZVPD in PySCF, on ωB97X-D3(BJ) structures (or in a few cases ωB97X-V's) that the learned potential OrbMol-v2 proposed, with harmonic thermal terms. Each is one reaction of free molecules in the gas, which was listed by rule, and the pair may react faster in another way. Against measurements on small molecules, ωB97M-V missed three of our five marks. Its reaction enthalpies are off by 7 kJ/mol on average (8%) in 27 cases with no transition metal, which passed, and by 20 (24%) in 14 with one, which missed. Its 16 rates of abstraction are off threefold on average, which passed. Its 12 other rates are off twentyfold, and their changes between like cases by 106%, which missed. The worst are its only two of transition metals: Ti(NMe2)4 with NH3 is ten million times too slow, for no known reason, and Fe(CO)4 with H2, which changes spin, 20,000 times too fast. Its 20 activation energies are off by 7 kJ/mol (42%), which missed. In that order CCSD(T), which lacks that Ti case, is off by 6%, 16%, elevenfold, eightfold and 21%. Four more cases have no calculated rate. Nearly all the rates are of silanes and germanes, and none is of Mo, W, Ru, Rh or Ir, nor of an exchange between centres, a silylation, an addition to an oxo or a transfer of O."], "members": [{"member": "HfH3F + AlH3 → HfH4 + AlH2F", "note": "Its own record has doubts.", "ωB97M-V": 65.0, "PW6B95-D3(BJ)": 65.6, "PBE0-D3(BJ)": 67.8, "r²SCAN-D4": 69.8}, {"member": "HfH3F + BH3 → HfH4 + BH2F", "note": "Its own record has doubts.", "ωB97M-V": 103.2, "PW6B95-D3(BJ)": 100.1, "PBE0-D3(BJ)": 101.5, "r²SCAN-D4": 108.7}, {"member": "HfH3F + H2 → HfH4 + HF", "ωB97M-V": 241.7, "PW6B95-D3(BJ)": 243.5, "PBE0-D3(BJ)": 236.9, "r²SCAN-D4": 254.8}, {"member": "HfH3F + SiH4 → HfH4 + SiH3F", "ωB97M-V": 129.0, "PW6B95-D3(BJ)": 130.6, "PBE0-D3(BJ)": 133.1, "r²SCAN-D4": 137.0}], "agreement": {"margin": 4.0, "all methods": {"on_each_member's_sign": {"agree": 4, "disagree": 0}, "on_each_pair's_order": {"agree": 6, "disagree": 0}}, "PW6B95-D3(BJ) against ωB97M-V": {"on_each_member's_sign": {"agree": 4, "disagree": 0}, "on_each_pair's_order": {"agree": 6, "disagree": 0}, "mean_difference": 0.225, "mean_absolute_difference_as_percent_of_the_mean_size": 1.3, "mean_absolute_difference_in_changes_between_members_as_percent_of_their_mean_size": 2.8}, "PBE0-D3(BJ) against ωB97M-V": {"on_each_member's_sign": {"agree": 4, "disagree": 0}, "on_each_pair's_order": {"agree": 6, "disagree": 0}, "mean_difference": 0.1, "mean_absolute_difference_as_percent_of_the_mean_size": 2.5, "mean_absolute_difference_in_changes_between_members_as_percent_of_their_mean_size": 5.6}, "r²SCAN-D4 against ωB97M-V": {"on_each_member's_sign": {"agree": 4, "disagree": 0}, "on_each_pair's_order": {"agree": 6, "disagree": 0}, "mean_difference": 7.85, "mean_absolute_difference_as_percent_of_the_mean_size": 5.8, "mean_absolute_difference_in_changes_between_members_as_percent_of_their_mean_size": 4.9}}}]}